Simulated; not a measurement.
{"formula": "La4AgAl", "space_group": "P2_1/m", "property": "orbital make-up of the electronic states", "method": {"name": "r²SCAN, with Löwdin's projections of the states", "program": "our DFT code", "known_error": "In our tests on 61 crystals, our DFT code and VASP agreed within 0.05 eV on a centre and 1 point on a share nine times in ten, but another choice of orbitals often changes a share by 10 to 60% of itself, and typically moves a centre by 0.1 eV, or by 0.3 for an early metal's d and 0.7 for a metal's p."}, "notes": ["Our DFT code projects the states on free atoms' orbitals, made orthogonal by Löwdin's method, and our own script averages over energy, so counts and shares are approximate.", "A shell's centre is the mean energy of the middle 80% of its filled states, over all its element's atoms, and its marks are the means around their 10% and 90% points. Its count includes its share of the bonds, so a formally empty shell has one too.", "Energies are from the Fermi level, and states are counted down to −12 eV, or −17 for La 5d and Al 3p. A shell may have gaps between its marks, so its centre is a mean and needn't be a level. Weight in a distant band can pull a mark far out, and the centre too.", "Densities of states are of both spins, and are converged to about 5%, except beside narrow peaks and in dips. Those at the Fermi level are averaged over about 0.1 eV, so beside a steep edge they take in its tail.", "The rest of the states lies in shells that aren't named, such as most elements' outer s, or in no orbital, as between the atoms. Most metals' empty p shells aren't projected on, so their neighbours' counts and shares take in part of that weight.", "The d shell of La is wide enough to take in part of the neighbours' states, so its weight in the filled states and at the Fermi level can be too high.", "The f shell of La is empty in the free atom, so its count is mixed in from other states, and its weight in the filled states and at the Fermi level depends much on the projection."], "values": {"filled_shells": {"La 5d": {"electrons_per_atom": 2.3, "centre_eV": -1.21, "lower_mark_eV": -4.0, "upper_mark_eV": -0.2}, "La 4f": {"electrons_per_atom": 0.1, "centre_eV": -0.91, "lower_mark_eV": -3.8, "upper_mark_eV": -0.1}, "Ag 4d": {"electrons_per_atom": 9.7, "centre_eV": -5.08, "lower_mark_eV": -5.3, "upper_mark_eV": -4.9}, "Al 3p": {"electrons_per_atom": 2.0, "centre_eV": -1.33, "lower_mark_eV": -1.9, "upper_mark_eV": -0.4}}, "states_at_the_fermi_level_per_eV_per_atom": 1.13, "mean_states_per_eV_per_atom_in_ranges_from_the_fermi_level": {"−1.5 to 0 eV": 0.98, "−0.3 to 0 eV": 1.12, "0 to 0.3 eV": 1.04, "0 to 1.5 eV": 1.33}, "shares_at_the_fermi_level_percent": {"La 5d": 70, "Al 3p": 7, "La 4f": 7, "Ag 4d": 1, "the rest": 14}, "states_at_the_fermi_level_per_eV_per_atom_of_its_element": {"La 5d": 1.19, "La 4f": 0.12, "Ag 4d": 0.06, "Al 3p": 0.49}}, "structure": {"cell": {"a": 5.477, "b": 7.275, "c": 9.294, "beta": 96}, "sites": [["La", "2e", 0.1978, 0.25, 0.0661], ["La", "2e", 0.7787, 0.25, 0.6112], ["La", "4f", 0.3007, 0.518, 0.714], ["Ag", "2e", 0.6821, 0.25, 0.9373], ["Al", "2e", 0.2362, 0.25, 0.4147]], "relaxed_in": "r²SCAN", "starting_structure": "a guess, made by putting other elements into a known structure and scaling its cell"}, "ground_state": {"method": "r²SCAN", "program": "our DFT code", "energy_above_hull_meV_per_atom": 35, "magnetic_order": "none"}, "notes_on_the_results": {"notes": ["Within 1.5 eV of the Fermi level the density of states, per eV and atom and averaged over about 0.1 eV, is highest (1.85) at +1.40 eV. Within 1.5 eV of the Fermi level it is lowest (0.77) at −1.00 eV."]}, "run_times": {"this_property": ["Our DFT code, r²SCAN single point with density of states (12 atoms, 140 k-points, 756-point k-mesh for the density of states): 75 s on 16 vCPUs (Intel Xeon)."]}}